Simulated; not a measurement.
{"formula": "Zr4V3Mn5", "space_group": "Amm2", "property": "Bader charges", "method": {"name": "r²SCAN, with Bader's analysis of the density", "program": "our DFT code", "known_error": "In our tests on over 100 crystals, our DFT code's and VASP's mean charges of an element differed by 0.01 e in the median, and by about 0.3 e at most, in perchlorates, where our DFT code's match a calculation with all the electrons."}, "notes": ["Sites are numbered by element in the order of the structure's list, and are given only where an element's atoms differ by 0.05 e or more.", "A Bader charge is not an oxidation state: in a salt it's usually smaller, and in an alloy it also counts how the atoms share the space.", "Our own script averages the atoms' charges, and gives any maximum of the density on a bond between two like atoms of a non-metal or metalloid to those atoms.", "Electrons between the atoms, as in an electride, count as an atom's unless the density has a maximum there.", "The remaining notes are on the crystal's structure and ground state.", "r²SCAN can give a metal moments that are too large, or that the real one lacks, and can choose the wrong order."], "structure": {"cell": {"a": 8.156, "b": 5.346, "c": 9.081}, "sites": [["Zr", "4c", 0.1908, 0, 0], ["Zr", "4c", 0.3146, 0, 0.3327], ["V", "2a", 0, 0, 0.4965], ["V", "4c", 0.2536, 0, 0.6679], ["Mn", "2b", 0.5, 0, 0.8359], ["Mn", "4d", 0, 0.247, 0.2516], ["Mn", "4e", 0.5, 0.247, 0.0828]], "relaxed_in": "r²SCAN", "starting_structure": "a guess, made by putting other elements into another crystal's structure, and relaxing or resizing it with learned potentials"}, "values": {"mean_charges_e": {"Zr": 1.13, "V": -0.07, "Mn": -0.86}, "charges_of_unlike_sites_e": {"V1": -0.16, "V2": -0.03, "Mn1": -0.77, "Mn2": -1.01, "Mn3": -0.76}, "mean_basin_volumes_Å3": {"Zr": 16.1, "V": 15.4, "Mn": 17.5}}, "ground_state": {"method": "r²SCAN", "program": "our DFT code", "energy_above_hull_meV_per_atom": 19, "magnetic_order": "ferrimagnetic"}, "run_times": {"this_property": ["Our DFT code, r²SCAN single point with Bader charges (12 atoms, 480 k-points, spin-polarised): 64 s on 16 vCPUs (AMD EPYC)."]}}